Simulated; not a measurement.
{"formula": "V6SiP", "space_group": "Pm-3", "property": "plasma frequency and Fermi velocity", "method": {"name": "r²SCAN", "program": "The DFT code and BoltzTraP2 26.3.1", "known_error": "In our tests on 28 metals, its plasma frequencies missed the measured ones by 13% in the median and were mostly too high, most of all in the magnets Fe and FeSn, at 1.7 and 2.6 times the measured."}, "notes": ["BoltzTraP2 interpolated the bands from 791 irreducible k-points. The sums over the Fermi surface are at 300 K, without spin–orbit coupling. The plasma frequency is Drude's, unscreened. All electrons are taken to have one mean free path λ, which isn't calculated. Correlations that make electrons heavier are left out."], "values": {"plasma_frequency_eV": 3.11, "rms_fermi_velocity_1e5_m_per_s": 1.9, "resistivity_times_mean_free_path_1e-16_ohm_m2": 11.6}, "structure": {"cell": {"a": 4.64}, "sites": [["V", "6f", 0.2539, 0, 0.5], ["Si", "1a", 0, 0, 0], ["P", "1b", 0.5, 0.5, 0.5]], "relaxed_in": "r²SCAN", "starting_structure": "a guess, made by putting other elements into a structure that a learned potential had relaxed, and scaling its cell"}, "ground_state": {"method": "r²SCAN", "program": "dft", "energy_above_hull_meV_per_atom": 6, "magnetic_order": "none"}, "notes_on_the_results": {"notes": ["On their own k-mesh, these sums have 1.28 states per eV and atom at the Fermi level."]}, "run_times": {"this_property": ["r²SCAN single point with band energies, 2 runs (8 atoms, 432 k-points): 7 s (bands at 121 k-points) and 8 s (bands at 48 k-points) on 4 vCPUs (AMD EPYC).", "r²SCAN single point with band energies, 5 runs (8 atoms, 432 k-points): from 5 s (bands at 295 k-points) to 11 s (bands at 791 k-points) on 16 vCPUs (AMD EPYC), summing to 44 s.", "BoltzTraP2, band interpolation and Boltzmann transport, 4 runs (8 atoms, 10 bands): from 4 s (48 irreducible k-points) to 10 s (791 irreducible k-points) on 4 vCPUs (AMD EPYC), summing to 23 s.", "Together these used 14 vCPU-minutes."]}}